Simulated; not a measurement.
{"formula": "CsRbPo4", "space_group": "P4/mmm", "property": "plasma frequency and Fermi velocity", "method": {"name": "r²SCAN+rVV10", "program": "The DFT code and BoltzTraP2 26.3.1", "known_error": "In our tests on 28 metals, its plasma frequencies missed the measured ones by 13% in the median and were mostly too high, most of all in the magnets Fe and FeSn, at 1.7 and 2.6 times the measured."}, "notes": ["BoltzTraP2 interpolated the bands from 8845 irreducible k-points. The sums over the Fermi surface are at 300 K, without spin–orbit coupling. The plasma frequency is Drude's, unscreened. All electrons are taken to have one mean free path λ, which isn't calculated. Correlations that make electrons heavier are left out.", "The remaining notes are on the crystal's structure and ground state.", "Nearly all the compounds of Po from which the hull is built are copies of like elements' compounds, so a missing competing phase is likelier than usual."], "values": {"plasma_frequency_eV": 6.54, "rms_fermi_velocity_1e5_m_per_s": 15.5, "resistivity_times_mean_free_path_1e-16_ohm_m2": 19.1, "lowest_plasma_frequency_eV": 0.47, "highest_plasma_frequency_eV": 8.01, "resistivity_times_mean_free_path_along_best_axis_1e-16_ohm_m2": 12.9, "resistivity_times_mean_free_path_along_worst_axis_1e-16_ohm_m2": 652}, "structure": {"cell": {"a": 4.69, "c": 12.396}, "sites": [["Cs", "1a", 0, 0, 0], ["Rb", "1d", 0.5, 0.5, 0.5], ["Po", "4i", 0, 0.5, 0.2578]], "relaxed_in": "r²SCAN+rVV10", "starting_structure": "a guess, made by putting other elements into another crystal's structure, with its cell estimated from like compounds, by learned potentials and a fit to DFT's volumes"}, "ground_state": {"method": "r²SCAN+rVV10", "program": "dft", "energy_above_hull_meV_per_atom": 45, "magnetic_order": "none"}, "notes_on_the_results": {"notes": ["The plasma frequency is 8.01 eV in the ab plane and 0.47 along c, with a root mean square of 6.54. On their own k-mesh, these sums have 0.31 states per eV and atom at the Fermi level.", "The resistivity times λ is 12.9 × 10⁻¹⁶ Ω m² in the ab plane and 652 along c, with a harmonic mean of 19.1.", "The remaining notes are on the crystal's structure and ground state.", "Spin–orbit coupling takes the ground state's density of states at the Fermi level from 0.31 to 0.38 per eV per atom."]}, "run_times": {"this_property": ["r²SCAN+rVV10 single point with band energies (6 atoms, 196 k-points, bands at 40 k-points): 14 s on 4 vCPUs (AMD EPYC).", "r²SCAN+rVV10 single point with band energies, 16 runs (6 atoms, 196 k-points): from 13 s (bands at 320 k-points) to 7.0 min (bands at 2,212 k-points) on 16 vCPUs, summing to 29 min.", "BoltzTraP2, band interpolation and Boltzmann transport, 5 runs (6 atoms, 6 bands): from 12 s (192 irreducible k-points) to 22 s (1,245 irreducible k-points) on 4 vCPUs (AMD EPYC), summing to 78 s.", "BoltzTraP2, band interpolation and Boltzmann transport, 2 runs (6 atoms, 6 bands): 67 s (3,318 irreducible k-points) and 7.3 min (8,845 irreducible k-points) on 32 vCPUs (Intel Xeon).", "Together these used 12 vCPU-hours."]}}